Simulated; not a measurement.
{"formula": "Rb2Pt3CmS6", "space_group": "Fmmm", "property": "Bader charges", "method": {"name": "r²SCAN+rVV10, with Bader's analysis of the density", "program": "our DFT code", "known_error": "In our tests on over 100 crystals, our DFT code's and VASP's mean charges of an element differed by 0.01 e in the median, and by about 0.3 e at most, in perchlorates, where our DFT code's match a calculation with all the electrons."}, "notes": ["A Bader charge is not an oxidation state: in a salt it's usually smaller, and in an alloy it also counts how the atoms share the space.", "Our own script averages the atoms' charges, and gives any maximum of the density on a bond between two like atoms of a non-metal or metalloid to those atoms.", "Electrons between the atoms, as in an electride, count as an atom's unless the density has a maximum there.", "The values leave out spin–orbit coupling.", "The remaining notes are on the crystal's structure and ground state.", "Nearly all the compounds of Cm from which the hull is built are copies of like elements' compounds, so a missing competing phase is likelier than usual."], "caution": "The crystal's structure or ground state is in some doubt; see the notes after the results.", "structure": {"cell": {"a": 9.856, "b": 14.081, "c": 17.087}, "sites": [["Rb", "8f", 0.25, 0.25, 0.25], ["Rb", "8h", 0, 0.2011, 0], ["Pt", "8g", 0.3264, 0, 0], ["Pt", "16n", 0.1627, 0, 0.1571], ["Cm", "8i", 0, 0, 0.3304], ["S", "16m", 0, 0.1122, 0.1949], ["S", "32p", 0.1943, 0.1133, 0.401]], "relaxed_in": "r²SCAN+rVV10", "starting_structure": "a guess, made by putting other elements into another crystal's structure, with its cell estimated from like compounds, by learned potentials and a fit to DFT's volumes"}, "values": {"mean_charges_e": {"Rb": 0.85, "Pt": 0.19, "Cm": 1.78, "S": -0.68}, "mean_basin_volumes_Å3": {"Rb": 27.0, "Pt": 21.7, "Cm": 18.5, "S": 26.4}}, "ground_state": {"method": "r²SCAN+rVV10", "program": "our DFT code", "energy_above_hull_meV_per_atom": 43, "magnetic_order": "ferromagnetic", "kind_of_order_is_decided_in_this_method": false}, "notes_on_the_results": {"notes": ["The remaining notes are on the crystal's structure and ground state.", "The magnetic order is undecided, since the lowest states are too close to rank with confidence.", "The ground state's bands, in r²SCAN+rVV10, touch or overlap only slightly, and that functional can close a real gap.", "Spin–orbit coupling takes the ground state's density of states at the Fermi level from 0.17 to 0.22 per eV per atom.", "r²SCAN+rVV10 can choose the wrong magnetic order in a metal."]}, "run_times": {"this_property": ["Our DFT code, r²SCAN+rVV10 single point with Bader charges (24 atoms, 256 k-points, spin-polarised): 3.1 min on 16 vCPUs (Intel Xeon)."]}}